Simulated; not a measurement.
{"series": "Competing phases: perovskite ATiO₃ with 4 La for A and 4 Sc for Ti in 8 formula units, with its cations in a quasi-random order, stress-free", "what_changes": "A", "about": "These values are gathered from the members' own records, and the series may have further members that aren't given here. A pair of members is compared in the methods that have both. The methods disagree on it if two put it in opposite orders, each by more than any stated margin, and it's otherwise too close to tell if one is within that margin. Signs are counted likewise. A percentage is null where the mean size is within the margin. Agreement between methods doesn't show that they're right.", "quantities": [{"quantity": "its energy over the compounds into which it could split, in meV per formula unit", "methods_and_checks": ["DFT in VASP at 0 K, in small ordered cells, from structures that the learned potential PET-MAD proposed. Each functional has its own relaxations, but for HSE06, which is on the r²SCAN+rVV10 structures. For such cells it has no check against measurements. A doped cell is one arrangement in one shape of cell, either of which can decide the sign of a change."], "members": [{"member": "Ba", "note": "As the cell repeats, its added La and Sc atoms form an endless network of sites under 4 Å apart.", "r²SCAN+rVV10": 55.7, "PBEsol": 72.2, "LDA": 66.6, "HSE06": 61.9}, {"member": "Ca", "note": "As the cell repeats, its added La and Sc atoms form an endless network of sites under 4 Å apart. ", "r²SCAN+rVV10": 76.2, "PBEsol": 62.4, "LDA": 75.0, "HSE06": 67.1}, {"member": "Sr", "note": "As the cell repeats, its added La and Sc atoms form an endless network of sites under 4 Å apart.", "r²SCAN+rVV10": 67.5, "PBEsol": 60.3, "LDA": 63.1, "HSE06": 67.4}], "agreement": {"margin": 1.5, "all methods": {"on_each_member's_sign": {"agree": 3, "disagree": 0}, "on_each_pair's_order": {"agree": 0, "disagree": 2, "too_close_to_tell": 1}}, "PBEsol against r²SCAN+rVV10": {"on_each_member's_sign": {"agree": 3, "disagree": 0}, "on_each_pair's_order": {"agree": 1, "disagree": 2}, "mean_difference": -1.5, "mean_absolute_difference_as_percent_of_the_mean_size": 18.8, "mean_absolute_difference_in_changes_between_members_as_percent_of_their_mean_size": 147.8}, "LDA against r²SCAN+rVV10": {"on_each_member's_sign": {"agree": 3, "disagree": 0}, "on_each_pair's_order": {"agree": 2, "disagree": 1}, "mean_difference": 1.77, "mean_absolute_difference_as_percent_of_the_mean_size": 8.3, "mean_absolute_difference_in_changes_between_members_as_percent_of_their_mean_size": 74.6}, "HSE06 against r²SCAN+rVV10": {"on_each_member's_sign": {"agree": 3, "disagree": 0}, "on_each_pair's_order": {"agree": 2, "disagree": 0, "too_close_to_tell": 1}, "mean_difference": -1.0, "mean_absolute_difference_as_percent_of_the_mean_size": 7.7, "mean_absolute_difference_in_changes_between_members_as_percent_of_their_mean_size": 74.6}}}]}